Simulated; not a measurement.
{"property": "nucleation of a metal on a surface: a small cluster, flat against heaped", "metal": "Nb", "atoms": 6, "substrate": "monolayer WSe₂", "series": ["Nb clusters on monolayer WSe₂, by the number of atoms", "Clusters of 6 atoms on monolayer WSe₂, by the metal", "Clusters of 6 Nb atoms, by the substrate"], "slab": "It's one free-standing layer. Its cell has 48 atoms.", "method": "Plane-wave PAW DFT, with a dipole correction, a 2×2 k-mesh and 0.03 eV of Gaussian smearing, from which the energies are extrapolated to none. r²SCAN+rVV10 (cutoff 450 eV) chose the structures. PBEsol (420 eV) and rev-vdW-DF2 (420 eV) relaxed those again wherever they give a value, with no wider search. Each of these has its own lattice constant. HSE06+D3(BJ) (420 eV) gives single points on r²SCAN+rVV10's structures. In the DFT code each final energy had a search for lower electronic states with collinear spins, which doesn't try every magnetic order. There is no spin–orbit, zero-point or thermal term, and no vibrations were calculated. The free atom is in each method's lowest state, which needn't be the real atom's.", "search": "The learned potentials PET-MAD-S v1.6.0 and PET-OMat-S v1.0.0 (with D3) and a third one relaxed 490 random, grown and altered starts, and any that split or came within 4.3 Å of its periodic image was dropped. r²SCAN+rVV10 at 450 eV on a 1×1 k-mesh shifted off Γ began to relax 22 of their low structures, and went on with 5, of which 2 had the full settings. A potential also chose some of the relaxations' steps, but every structure here ends on DFT's own forces (at most 0.06 eV/Å, or 0.08 in the other relaxed methods).", "definitions": "A cluster is heaped if an atom sits on top of others, or stands over 1.2 Å above one and clearly further from the slab, so an upright one counts. Any other is called flat, and can be tilted, puckered or even three-dimensional. Either may be a saddle. One under which a bond of the slab has parted counts apart, as reacted. Reactions, alloying and defects weren't searched for. But for their difference, the energies are of the lower of flat and heaped, and a positive binding is a gain.", "known_errors": "This method missed our own marks against measurements. In r²SCAN+rVV10, dimers' binding on metals had a median error of 47% (0.09 eV; always guessing the measured median gives 34%), too strong in 6 of 14, with the right sign in 10 of 11 changes over 0.1 eV. Lone atoms' binding, nearly all on metals, had a median error of 26% (0.53 eV; always guessing the measured median gives 15%), too strong in 21 of 26, with the right sign in 48 of 62 changes over 0.1 eV. Whether the flat cluster of six is the lower gave the observed wetting in 50 of 59 pairs, and wrongly said 'wets' in 9 and 'does not wet' in 0, while guessing that metals alone are wetted gets 50. No nitride, silica or passivated face was among these. A search of twice the effort from another seed, on 25 random pairs of this sort, ended over 0.1 eV lower for 8 of 129 structures and as much higher for 1 (by at most 1.2 eV, or 11% of that one's binding against free atoms). It found 6 forms that the first hadn't, and missed 3. With a denser mesh (and a metal one layer thicker) or a wider sheet, the binding per atom of 12 clusters of four against free atoms moved by at most 0.09 eV (2%). Heaped less flat moved by at most 0.11 eV (10% of its mean size), but for one case whose new search missed the lowest heap, by 2.0 eV.", "doubts": ["Some of these results are doubtful; see the notes after them."], "energies_eV": {"heaped less flat, for the whole cluster (positive if flat is lower)": {"r²SCAN+rVV10": -2.35, "PBEsol": -2.4, "rev-vdW-DF2": -2.07, "HSE06+D3(BJ)": -2.29}, "binding per atom, against lone adatoms": {"r²SCAN+rVV10": 2.58, "HSE06+D3(BJ)": 2.4}, "binding of the last atom, against a lone adatom": {"r²SCAN+rVV10": 3.53}, "energy per atom over the bulk metal": {"r²SCAN+rVV10": 2.49, "PBEsol": 2.46, "rev-vdW-DF2": 2.41}, "binding per atom, against free atoms": {"r²SCAN+rVV10": 4.26, "PBEsol": 5.24, "rev-vdW-DF2": 4.94, "HSE06+D3(BJ)": 4.34}, "binding against two clusters, of 4 and 2 atoms": {"r²SCAN+rVV10": 5.25, "PBEsol": 5.38, "rev-vdW-DF2": 5.12, "HSE06+D3(BJ)": 4.88}, "binding against two clusters, of 3 and 3 atoms": {"r²SCAN+rVV10": 5.13, "PBEsol": 4.88, "rev-vdW-DF2": 5.01}}, "agreement_on_the_sign": {"heaped less flat, for the whole cluster (positive if flat is lower)": "all 4 methods agree", "binding per atom, against lone adatoms": "all 4 methods agree"}, "structures_in_r²SCAN+rVV10": {"surface_cell_ang": [[13.2, 0.0], [6.6, 11.43]], "flat": {"shape": "planar", "raised_atoms": 0, "distances_between_neighbours_ang": [2.19, 2.2, 2.46, 2.48, 2.52, 2.55, 2.64, 2.73, 2.74], "each_atom's_nearest_in_the_slab_ang": ["Se 2.66", "Se 2.70", "Se 2.67", "Se 2.80", "Se 2.70", "Se 2.83"], "heights_over_the_clean_slab's_highest_atom_but_H_ang": [2.59, 2.63, 2.6, 2.6, 2.62, 2.56], "largest_move_of_a_slab_atom_but_H_ang": 0.07, "bader_charge_e": 1.29, "atoms'_Hirshfeld_moments_muB": [-0.2, 0.4, 0.2, -0.7, -0.4, 0.8], "moment_of_the_cell_muB": 0.0, "highest_filled_and_lowest_empty_level_on_the_mesh_from_the_vacuum_eV": [-3.92, -3.71], "binding_within_the_cluster_lifted_off_and_frozen_eV": 18.98, "binding_of_that_frozen_cluster_to_the_slab_eV": 4.26, "distance_to_its_periodic_image_ang": 7.5, "atoms_from_its_middle_ang": ["Nb -1.31 -0.18 -0.01", "Nb -0.12 2.27 0.03", "Nb 1.30 0.19 0.00", "Nb -2.31 2.07 0.00", "Nb 0.13 -2.28 0.02", "Nb 2.31 -2.08 -0.04"], "nearest_slab_atoms_ang": ["Se -1.58 -0.06 -2.65", "Se 1.70 -0.01 -2.64", "Se 0.07 2.81 -2.61", "Se 0.05 -2.89 -2.61", "Se -3.20 2.79 -2.55", "Se 3.33 -2.88 -2.55"]}, "heaped": {"shape": "three-dimensional", "raised_atoms": 3, "distances_between_neighbours_ang": [2.59, 2.59, 2.59, 2.59, 2.59, 2.59, 2.6, 2.6, 2.6, 2.99, 2.99, 2.99], "each_atom's_nearest_in_the_slab_ang": ["Se 2.56, Se 2.56, Se 2.75", "Se 2.56, Se 2.56, Se 2.75", "Se 3.80", "Se 3.80", "Se 3.80", "Se 2.56, Se 2.56, Se 2.75"], "heights_over_the_clean_slab's_highest_atom_but_H_ang": [1.79, 1.79, 3.82, 3.81, 3.81, 1.79], "largest_move_of_a_slab_atom_but_H_ang": 0.1, "bader_charge_e": 1.7, "atoms'_Hirshfeld_moments_muB": [0.4, 0.4, 0.1, 0.1, 0.1, 0.4], "moment_of_the_cell_muB": 2.0, "highest_filled_and_lowest_empty_level_on_the_mesh_from_the_vacuum_eV": [-3.66, -3.1], "binding_within_the_cluster_lifted_off_and_frozen_eV": 20.1, "binding_of_that_frozen_cluster_to_the_slab_eV": 5.49, "distance_to_its_periodic_image_ang": 10.2, "atoms_from_its_middle_ang": ["Nb 1.50 0.86 -1.01", "Nb -1.50 0.86 -1.01", "Nb -1.30 -0.75 1.01", "Nb 1.30 -0.75 1.01", "Nb 0.00 1.50 1.01", "Nb 0.00 -1.73 -1.01"], "nearest_slab_atoms_ang": ["Se 1.72 -1.00 -2.76", "Se 0.00 1.99 -2.76", "Se -1.72 -1.00 -2.76", "Se 3.32 1.92 -2.78", "Se -3.32 1.92 -2.78", "Se 0.00 -3.84 -2.78"]}}, "states_in_HSE06+D3(BJ)": {"flat": {"moment_of_the_cell_muB": 0.0, "highest_filled_and_lowest_empty_level_on_the_mesh_from_the_vacuum_eV": [-3.9, -3.53]}, "heaped": {"moment_of_the_cell_muB": 2.0, "highest_filled_and_lowest_empty_level_on_the_mesh_from_the_vacuum_eV": [-3.74, -2.89]}, "clean slab": {"band_edges_from_the_vacuum_on_a_3x3_mesh_through_Gamma_eV": [-5.48, -3.44]}, "D3's_part_of_heaped_less_flat_which_can_jump_with_coordination_eV": 0.16}, "lone_adatom": {"binding_against_the_free_atom_eV": {"r²SCAN+rVV10": 1.68, "HSE06+D3(BJ)": 1.94}, "in_r²SCAN+rVV10": {"each_atom's_nearest_in_the_slab_ang": ["Se 2.54, Se 2.54, Se 2.54"], "heights_over_the_clean_slab's_highest_atom_but_H_ang": [1.59], "largest_move_of_a_slab_atom_but_H_ang": 0.15, "bader_charge_e": 0.77, "atoms'_Hirshfeld_moments_muB": [3.1], "moment_of_the_cell_muB": 5.0, "highest_filled_and_lowest_empty_level_on_the_mesh_from_the_vacuum_eV": [-3.89, -3.19]}}, "free_atom's_unpaired_electrons": {"r²SCAN+rVV10": 5.0, "PBEsol": 5.0, "rev-vdW-DF2": 5.0, "HSE06+D3(BJ)": 5.0}, "bulk_metal_cohesive_energy_eV": {"r²SCAN+rVV10": 6.76, "PBEsol": 7.7, "rev-vdW-DF2": 7.34}, "clean_slab_in_r²SCAN+rVV10": {"band_edges_from_the_vacuum_on_a_3x3_mesh_through_Gamma_eV": [-5.35, -3.64]}, "other_runs": "Those of the lone adatom, the clean slab and the other references are in this pair's record of two atoms, and each smaller cluster's in its own.", "notes_on_the_results": {"doubts": ["The lone adatom is only metastable. A separate search found one that stretches or opens a bond of the surface, and is more strongly bound by 2.07 eV in r²SCAN+rVV10 (55% of its binding).", "The program questioned the state or energy of the flat cluster of 5 in r²SCAN+rVV10 (unconfirmed_state), the heaped cluster of 5 in r²SCAN+rVV10 (unconfirmed_state), the heaped cluster of 5 in PBEsol (unconfirmed_state), the free atom in PBEsol (fractionally_occupied_shell) and the free atom in rev-vdW-DF2 (fractionally_occupied_shell)."]}, "run_times": ["relaxations with a learned potential, and not DFT, 5 runs (54 atoms): 1 to 25 s each on one shared H100.", "search for a cluster's structures on the learned potential PET-MAD-S v1.6.0 (54 atoms): 324 s on 8 vCPUs (AMD EPYC).", "search for a cluster's structures on the learned potential PET-OMat-S v1.0.0 (54 atoms): 227 s on 8 vCPUs (AMD EPYC).", "r²SCAN+rVV10 points of a first look at a cluster, in the DFT code, 13 runs (54 atoms): 291 to 1,136 s each on 8 vCPUs (AMD EPYC, AMD EPYC 9755, Intel Xeon).", "r²SCAN+rVV10 points of a first look at a cluster (first steps chosen on PET-OMat-S v1.0.0, corrected to them), in the DFT code, 6 runs (54 atoms): 310 to 684 s each on 8 vCPUs (AMD EPYC 9755, Intel Xeon).", "r²SCAN+rVV10 points of a first look at a cluster (first steps chosen on PET-MAD-S v1.6.0, corrected to them), in the DFT code, 3 runs (54 atoms): 549 to 837 s each on 8 vCPUs (AMD EPYC 9755, Intel Xeon).", "r²SCAN+rVV10 points that relax a cluster (first steps chosen on PET-OMat-S v1.0.0, corrected to them), in the DFT code (54 atoms): 304 s on 8 vCPUs (Intel Xeon).", "r²SCAN+rVV10 points that relax a cluster (first steps chosen on PET-MAD-S v1.6.0, corrected to them), in the DFT code, 3 runs (54 atoms): 130 to 370 s each on 8 vCPUs (AMD EPYC 9755, Intel Xeon).", "r²SCAN+rVV10 points that relax a cluster, in the DFT code (54 atoms): 176 s on 8 vCPUs (AMD EPYC 9755).", "r²SCAN+rVV10 points that relax a cluster, with the search for lower states (first steps chosen on PET-OMat-S v1.0.0, corrected to them), in the DFT code (54 atoms): 1,297 s on 16 vCPUs (Intel Xeon).", "r²SCAN+rVV10 points that relax a cluster, with the search for lower states (first steps chosen on PET-MAD-S v1.6.0, corrected to them), in the DFT code (54 atoms): 1,191 s on 16 vCPUs (Intel Xeon).", "PBEsol points that relax a cluster, with the search for lower states (first steps chosen on PET-OMat-S v1.0.0, corrected to them), in the DFT code (54 atoms): 252 s on 16 vCPUs (Intel Xeon).", "rev-vdW-DF2 points that relax a cluster, with the search for lower states (first steps chosen on PET-OMat-S v1.0.0, corrected to them), in the DFT code (54 atoms): 360 s on 16 vCPUs (AMD EPYC 9755).", "HSE06+D3(BJ) single point of a cluster on its slab, with the search for lower states, in the DFT code, 2 runs (54 atoms): 1,977 to 2,234 s each on 32 vCPUs (AMD EPYC, AMD EPYC 9755).", "r²SCAN+rVV10 single points of a cluster lifted off its slab, with the search for lower states, in the DFT code, 2 runs (6 atoms): 307 to 345 s each on 8 vCPUs (AMD EPYC, Intel Xeon).", "PBEsol points that relax a cluster, with the search for lower states (first steps chosen on PET-MAD-S v1.6.0, corrected to them), in the DFT code (54 atoms): 252 s on 16 vCPUs (AMD EPYC).", "rev-vdW-DF2 points that relax a cluster, with the search for lower states (first steps chosen on PET-MAD-S v1.6.0, corrected to them), in the DFT code (54 atoms): 244 s on 16 vCPUs (AMD EPYC)."]}